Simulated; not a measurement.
{"series": "Adsorption of HfCl4 on hydroxylated (0001) faces of semiconductors, beyond DFT", "what_changes": "the compound", "about": "These values are gathered from the members' own records, and the series may have further members that aren't given here. A pair of members is compared in the methods that have both. The methods disagree on it if two put it in opposite orders, each by more than any stated margin, and it's otherwise too close to tell if one is within that margin. Signs are counted likewise. A percentage is null where the mean size is within the margin. Agreement between methods doesn't show that they're right.", "quantities": [{"quantity": "adsorption energy, in eV", "methods_and_checks": ["Plane-wave PAW DFT, with one adsorbate in a periodic slab's cell. A learned potential proposed the poses, r²SCAN+rVV10 relaxed the best, and the other functionals took its lowest structure, which they relaxed again on metals and left as it was elsewhere, so another form may be lower in them. Each value is for the lowest structure found in which the adsorbate stays whole, counted from the clean slab and the free adsorbate, and is negative for binding. A member that reacted in every start, or in effect in its lowest structure, is missing. Reactions weren't searched for and no barrier was calculated, so a member with no remark on a lower product may be only metastable too. Members can also differ in their cell, as each one's coverage shows, and unlike surfaces in their slab's thickness and in how fully they're ended. The methods beyond DFT are single points on r²SCAN+rVV10's structures. The RPA takes the whole slab and PBEsol's orbitals, and rSE adds renormalised single excitations. A CCSD(T)-corrected value is RPA+rSE's on the slab, or failing that r²SCAN+rVV10's, plus CCSD(T)'s difference from it on a capped cluster."], "members": [{"member": "4H-SiC(0001), with one OH on each top Si atom", "note": "1.0 per nm²; Hf bonded to the surface's O at 2.23 Å, hydrogen-bonded; in r²SCAN+rVV10 its class is unchecked against measurements; in RPA+rSE its class is unchecked against measurements", "RPA+rSE": -1.18, "RPA": -0.84, "r²SCAN+rVV10": -1.13, "rev-vdW-DF2": -0.84, "RPBE-D3": -0.54, "HSE06-D3": -1.27, "ωB97M-V": -1.27}, {"member": "GaN(0001), with OH on three in four of the top Ga atoms and H₂O on the rest", "note": "1.0 per nm²; Hf bonded to the surface's O at 2.19 Å, hydrogen-bonded, with 1 O–H bond of the slab opened; counted from a metastable form of the clean slab; in r²SCAN+rVV10 its class is unchecked against measurements; in RPA+rSE its class is unchecked against measurements", "RPA+rSE": -2.23, "RPA": -1.95, "r²SCAN+rVV10": -2.25, "rev-vdW-DF2": -1.8, "RPBE-D3": -1.44, "HSE06-D3": -2.41, "ωB97M-V": -2.4}, {"member": "hydroxylated wurtzite ZnO(0001), with 5.6 bridging OH per nm²", "note": "0.9 per nm²; Hf bonded to the surface's O at 1.84 Å, with 7 Zn–O and 1 O–H bonds of the slab opened; in r²SCAN+rVV10 its class is unchecked against measurements; in RPA+rSE its class is unchecked against measurements", "RPA+rSE": -3.61, "RPA": -3.55, "r²SCAN+rVV10": -3.83, "rev-vdW-DF2": -3.35, "RPBE-D3": -3.42, "HSE06-D3": -4.12, "ωB97M-V": -3.83}], "agreement": {"margin": 0.05, "all methods": {"on_each_member's_sign": {"agree": 3, "disagree": 0}, "on_each_pair's_order": {"agree": 3, "disagree": 0}}, "RPA against RPA+rSE": {"on_each_member's_sign": {"agree": 3, "disagree": 0}, "on_each_pair's_order": {"agree": 3, "disagree": 0}, "mean_difference": 0.227, "mean_absolute_difference_as_percent_of_the_mean_size": 9.7, "mean_absolute_difference_in_changes_between_members_as_percent_of_their_mean_size": 11.5}, "r²SCAN+rVV10 against RPA+rSE": {"on_each_member's_sign": {"agree": 3, "disagree": 0}, "on_each_pair's_order": {"agree": 3, "disagree": 0}, "mean_difference": -0.0633, "mean_absolute_difference_as_percent_of_the_mean_size": 4.1, "mean_absolute_difference_in_changes_between_members_as_percent_of_their_mean_size": 11.1}, "rev-vdW-DF2 against RPA+rSE": {"on_each_member's_sign": {"agree": 3, "disagree": 0}, "on_each_pair's_order": {"agree": 3, "disagree": 0}, "mean_difference": 0.343, "mean_absolute_difference_as_percent_of_the_mean_size": 14.7, "mean_absolute_difference_in_changes_between_members_as_percent_of_their_mean_size": 7.0}, "RPBE-D3 against RPA+rSE": {"on_each_member's_sign": {"agree": 3, "disagree": 0}, "on_each_pair's_order": {"agree": 3, "disagree": 0}, "mean_difference": 0.54, "mean_absolute_difference_as_percent_of_the_mean_size": 23.1, "mean_absolute_difference_in_changes_between_members_as_percent_of_their_mean_size": 24.7}, "HSE06-D3 against RPA+rSE": {"on_each_member's_sign": {"agree": 3, "disagree": 0}, "on_each_pair's_order": {"agree": 3, "disagree": 0}, "mean_difference": -0.26, "mean_absolute_difference_as_percent_of_the_mean_size": 11.1, "mean_absolute_difference_in_changes_between_members_as_percent_of_their_mean_size": 17.3}, "ωB97M-V against RPA+rSE": {"on_each_member's_sign": {"agree": 3, "disagree": 0}, "on_each_pair's_order": {"agree": 3, "disagree": 0}, "mean_difference": -0.16, "mean_absolute_difference_as_percent_of_the_mean_size": 6.8, "mean_absolute_difference_in_changes_between_members_as_percent_of_their_mean_size": 5.3}}}]}